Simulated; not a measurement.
{"series": "Thermal ALD from [RhCl(CO)2]2 and HCOOH", "what_changes": "the film or its face", "about": "These values are gathered from the members' own records, and the series may have further members that aren't given here. A pair of members is compared in the methods that have both. The methods disagree on it if two put it in opposite orders, each by more than any stated margin, and it's otherwise too close to tell if one is within that margin. Signs are counted likewise. A percentage is null where the mean size is within the margin. Agreement between methods doesn't show that they're right.", "quantities": [{"quantity": "the lowest temperature at which the film grows, limited or not, in K", "methods_and_checks": ["Our own mean-field simulations of thermal ALD on one face of the film, every 25 °C from 50 to 650 °C, with rate constants from plane-wave DFT: rev-vdW-DF2's structures and vibrations, and each functional's single points. Doses are 10 Pa of the precursor for 2 s and 100 Pa of each co-reactant for 10 s. optB88-vdW is close kin to rev-vdW-DF2, and RPBE has no dispersion, which can give a molecule a false barrier to landing. The model has only the film's own surface and buries free carbon only where a quantity says so, so it can miss the decomposition that ends a real window. It assumes that by-products never return, so that an uphill cycle can run, that a dose of Si or B limits itself, and that just one layer of a compound film can react in a cycle, and mixes freely. It also assumes that H and a co-reactant's own species don't crowd the precursor's, though in DFT's layers they do. Many windows rest on that, so a note gives rev-vdW-DF2's value with shared crowding where it differs. Each cycle has its own list of steps, whose choice can change a carbon-bearing precursor's growth hundreds of times, and decide whether there is any. A full layer can jam, since a step's products need their whole size in it, which can give a false lack of growth. Growth counts as the film's where it's near its composition, the precursor doesn't go on depositing with its residues, and no one foreign solid stays favoured, with over one atom a nm² of its foreign elements on the face, through all the doses (in unlimited growth, the precursor's) of the last cycle, or of most of the last ones where they swing. One usually is after some dose, so a real film may be impure. Growth doesn't count as self-limited where a longer dose of the precursor, or of a co-reactant with Al or Zn, was found to raise the deposit steeply, to several layers. All four functionals put every checked deposition from a halide, a carbonyl or RuO4 too far uphill, by about half of its enthalpy's mean size, so a lack of growth, or etching, may be false even where they agree. This model missed our pass mark against published processes (70% of each outcome right, and temperatures within 50 K, better than guessing their median and 75% in order). So did an earlier version, whose cases guided its changes. It ran at its own doses, on flat faces, and is fitted to no case, but wasn't built blind to any. Growth counted, self-limited or not, at any temperature that the paper tried, unless one foreign solid stayed favoured. The figures are rev-vdW-DF2's. Its new cases are too few for a pass. Of 6 processes that grew the metal, it grew it in 3, but all of those are just old cases with one more dose. In 6 that grew an oxide or a nitride, it grew no metal, but nothing else either. For 7 precursors, its temperatures of decomposition were a mean 219 K from the published ones (42% of the absolute temperature; +162 K with its sign), or 120 K (23%; +40 K) if their carbon can become graphite, against 85 K for guessing their median. Many of the published ones are only upper bounds, and one is disputed. On the old cases, which are no test of the changes, it grew the metal in 19 of the 24 that did (RPBE in 4, and rev-vdW-DF2 in 2 if every adsorbate crowds every other), and wrongly in 3 of the 11 that didn't. It was off by 78 K (16%; +58 K) in 18 lowest reported temperatures of growth, against 47 K for guessing, and by 267 K (50%; +255 K) in 8 of decomposition, or 126 K (24%; +37 K) with graphite, against 86 K. Temperatures outside 50 to 650 °C count as those ends, and without graphite 9 of the 15 precursors didn't decompose below 650 °C. Most of the processes that grew the metal burn the ligands of Ru, Rh or Ir, and none confirms the model's growth from a chloride, or of a silicide or an aluminide. The model also missed our pass mark on published processes for Co, Cu, Ni, Pt, W and four nitrides, with no silicide or aluminide among them. They were listed beforehand, but the model was then changed after runs on closely related cycles, and a few weren't calculated. In rev-vdW-DF2 it grew the metal in 13 of 15 that did (7 if every adsorbate crowds every other, and 4 in RPBE), though two of those were only a Cu precursor's own decomposition. The count stayed at 13 until more of nitrogen's steps were added, which made it 14, but that came after these results had been seen, so the gain is no test. It grew the metal in just 2 of 12 more that had been set aside as poorer tests. It grew a conducting nitride in 2 of 10 that did, and only from 450 °C. Of 28 that gave an oxide, another nitride or nothing, it wrongly grew the conductor in 11 (4 with that crowding), and nothing in 14. With O₂ or O₃ as the only co-reactant, all 12 processes of Co, Cu, Ni and W really gave oxides, but it gave the metal in 7. It was off by a mean 122 K (23% of the absolute temperature; +89 K with its sign) in 11 lowest reported temperatures of growth, most of all on the nitrides, against 79 K for guessing their median. In 11 temperatures of decomposition, many only bounds and none on Cu or Ni, it was off by 264 K (51%; +264 K), or 135 K (26%; +84 K) with graphite, against 66 K. Those figures count as 650 °C the 2 that didn't grow below that, and the 7 that didn't decompose (1 with graphite)."], "members": [{"member": "Rh(100)", "note": "With shared crowding, 473 K. The precursor's carbon has no sink in the model's main runs, so any that stays shuts the face, and limits the growth by assumption. A lack of deposition by the precursor alone, or a window's upper end, is therefore no sign that it's stable. Only bare C atoms and chains become graphite, so any other fragments can jam the face, and delay that by over 100 K. RhCl3 (which is assumed to be as volatile as RhI3) leaves as fast as its vapour pressure in the model allows at 475 to 575 °C in rev-vdW-DF2; 550 to 650 °C in r²SCAN+rVV10; 525 to 650 °C in optB88-vdW. That rate is an upper bound, and the pressure can be several powers of ten off, so any etching, onset or end of growth there is unsure. ", "rev-vdW-DF2": 373.0, "r²SCAN+rVV10": 348.0, "optB88-vdW": 348.0, "RPBE": 448.0}, {"member": "Rh(111)", "note": "With shared crowding, 523 K. The precursor's carbon has no sink in the model's main runs, so any that stays shuts the face, and limits the growth by assumption. A lack of deposition by the precursor alone, or a window's upper end, is therefore no sign that it's stable. Only bare C atoms and chains become graphite, so any other fragments can jam the face, and delay that by over 100 K. RhCl3 (which is assumed to be as volatile as RhI3) leaves as fast as its vapour pressure in the model allows at 475 to 650 °C in rev-vdW-DF2; 550 to 650 °C in r²SCAN+rVV10; 525 to 650 °C in optB88-vdW. That rate is an upper bound, and the pressure can be several powers of ten off, so any etching, onset or end of growth there is unsure. At 150 °C in optB88-vdW the cycles don't settle, but swing, and their mean is given. Such swings need the model's uniform layer, and may not be real. At 125 °C in rev-vdW-DF2 the face grows under a layer of RhCl3*, whose volatility is assumed and whose size is rough, so that growth may be false.", "rev-vdW-DF2": 398.0, "r²SCAN+rVV10": 448.0, "optB88-vdW": 423.0, "RPBE": 423.0}, {"member": "Rh(211)", "note": "Perhaps lower in rev-vdW-DF2. With shared crowding, 448 K. In the model all sites are alike, and each fragment and top has the best place that was found, so on this face every site can act as the step's edge, and the terraces have no paths of their own. The precursor's carbon has no sink in the model's main runs, so any that stays shuts the face, and limits the growth by assumption. A lack of deposition by the precursor alone, or a window's upper end, is therefore no sign that it's stable. In the other limit, if its carbon can also become graphite with no barrier, which may be too easy, the precursor alone first goes on depositing at 175 °C in rev-vdW-DF2. Only bare C atoms and chains become graphite, so any other fragments can jam the face, and delay that by over 100 K. RhCl3 (which is assumed to be as volatile as RhI3) leaves as fast as its vapour pressure in the model allows at 475 to 575 °C in rev-vdW-DF2; 550 to 650 °C in r²SCAN+rVV10; 525 to 650 °C in optB88-vdW. That rate is an upper bound, and the pressure can be several powers of ten off, so any etching, onset or end of growth there is unsure. Only thresholds tell the two apart, so it may still rise in step with the dose.", "rev-vdW-DF2": 323.0, "r²SCAN+rVV10": 348.0, "optB88-vdW": 473.0, "RPBE": 423.0}], "agreement": {"all methods but RPBE": {"on_each_member's_sign": {"agree": 3, "disagree": 0}, "on_each_pair's_order": {"agree": 0, "disagree": 2, "too_close_to_tell": 1}}, "all methods": {"on_each_member's_sign": {"agree": 3, "disagree": 0}, "on_each_pair's_order": {"agree": 0, "disagree": 2, "too_close_to_tell": 1}}, "r²SCAN+rVV10 against rev-vdW-DF2": {"on_each_member's_sign": {"agree": 3, "disagree": 0}, "on_each_pair's_order": {"agree": 1, "disagree": 0, "too_close_to_tell": 2}, "mean_difference": 16.7, "mean_absolute_difference_as_percent_of_the_mean_size": 9.1, "mean_absolute_difference_in_changes_between_members_as_percent_of_their_mean_size": 100.0}, "optB88-vdW against rev-vdW-DF2": {"on_each_member's_sign": {"agree": 3, "disagree": 0}, "on_each_pair's_order": {"agree": 0, "disagree": 2, "too_close_to_tell": 1}, "mean_difference": 50.0, "mean_absolute_difference_as_percent_of_the_mean_size": 18.3, "mean_absolute_difference_in_changes_between_members_as_percent_of_their_mean_size": 233.3}, "RPBE against rev-vdW-DF2": {"on_each_member's_sign": {"agree": 3, "disagree": 0}, "on_each_pair's_order": {"agree": 0, "disagree": 0, "too_close_to_tell": 3}, "mean_difference": 66.7, "mean_absolute_difference_as_percent_of_the_mean_size": 18.3, "mean_absolute_difference_in_changes_between_members_as_percent_of_their_mean_size": 100.0}}}, {"quantity": "the lowest temperature at which the precursor by itself goes on depositing its metal, or a carbide, nitride, oxide or phosphide of it, in K", "methods_and_checks": ["Our own mean-field simulations of thermal ALD on one face of the film, every 25 °C from 50 to 650 °C, with rate constants from plane-wave DFT: rev-vdW-DF2's structures and vibrations, and each functional's single points. Doses are 10 Pa of the precursor for 2 s and 100 Pa of each co-reactant for 10 s. optB88-vdW is close kin to rev-vdW-DF2, and RPBE has no dispersion, which can give a molecule a false barrier to landing. The model has only the film's own surface and buries free carbon only where a quantity says so, so it can miss the decomposition that ends a real window. It assumes that by-products never return, so that an uphill cycle can run, that a dose of Si or B limits itself, and that just one layer of a compound film can react in a cycle, and mixes freely. It also assumes that H and a co-reactant's own species don't crowd the precursor's, though in DFT's layers they do. Many windows rest on that, so a note gives rev-vdW-DF2's value with shared crowding where it differs. Each cycle has its own list of steps, whose choice can change a carbon-bearing precursor's growth hundreds of times, and decide whether there is any. A full layer can jam, since a step's products need their whole size in it, which can give a false lack of growth. Growth counts as the film's where it's near its composition, the precursor doesn't go on depositing with its residues, and no one foreign solid stays favoured, with over one atom a nm² of its foreign elements on the face, through all the doses (in unlimited growth, the precursor's) of the last cycle, or of most of the last ones where they swing. One usually is after some dose, so a real film may be impure. Growth doesn't count as self-limited where a longer dose of the precursor, or of a co-reactant with Al or Zn, was found to raise the deposit steeply, to several layers. All four functionals put every checked deposition from a halide, a carbonyl or RuO4 too far uphill, by about half of its enthalpy's mean size, so a lack of growth, or etching, may be false even where they agree. This model missed our pass mark against published processes (70% of each outcome right, and temperatures within 50 K, better than guessing their median and 75% in order). So did an earlier version, whose cases guided its changes. It ran at its own doses, on flat faces, and is fitted to no case, but wasn't built blind to any. Growth counted, self-limited or not, at any temperature that the paper tried, unless one foreign solid stayed favoured. The figures are rev-vdW-DF2's. Its new cases are too few for a pass. Of 6 processes that grew the metal, it grew it in 3, but all of those are just old cases with one more dose. In 6 that grew an oxide or a nitride, it grew no metal, but nothing else either. For 7 precursors, its temperatures of decomposition were a mean 219 K from the published ones (42% of the absolute temperature; +162 K with its sign), or 120 K (23%; +40 K) if their carbon can become graphite, against 85 K for guessing their median. Many of the published ones are only upper bounds, and one is disputed. On the old cases, which are no test of the changes, it grew the metal in 19 of the 24 that did (RPBE in 4, and rev-vdW-DF2 in 2 if every adsorbate crowds every other), and wrongly in 3 of the 11 that didn't. It was off by 78 K (16%; +58 K) in 18 lowest reported temperatures of growth, against 47 K for guessing, and by 267 K (50%; +255 K) in 8 of decomposition, or 126 K (24%; +37 K) with graphite, against 86 K. Temperatures outside 50 to 650 °C count as those ends, and without graphite 9 of the 15 precursors didn't decompose below 650 °C. Most of the processes that grew the metal burn the ligands of Ru, Rh or Ir, and none confirms the model's growth from a chloride, or of a silicide or an aluminide. The model also missed our pass mark on published processes for Co, Cu, Ni, Pt, W and four nitrides, with no silicide or aluminide among them. They were listed beforehand, but the model was then changed after runs on closely related cycles, and a few weren't calculated. In rev-vdW-DF2 it grew the metal in 13 of 15 that did (7 if every adsorbate crowds every other, and 4 in RPBE), though two of those were only a Cu precursor's own decomposition. The count stayed at 13 until more of nitrogen's steps were added, which made it 14, but that came after these results had been seen, so the gain is no test. It grew the metal in just 2 of 12 more that had been set aside as poorer tests. It grew a conducting nitride in 2 of 10 that did, and only from 450 °C. Of 28 that gave an oxide, another nitride or nothing, it wrongly grew the conductor in 11 (4 with that crowding), and nothing in 14. With O₂ or O₃ as the only co-reactant, all 12 processes of Co, Cu, Ni and W really gave oxides, but it gave the metal in 7. It was off by a mean 122 K (23% of the absolute temperature; +89 K with its sign) in 11 lowest reported temperatures of growth, most of all on the nitrides, against 79 K for guessing their median. In 11 temperatures of decomposition, many only bounds and none on Cu or Ni, it was off by 264 K (51%; +264 K), or 135 K (26%; +84 K) with graphite, against 66 K. Those figures count as 650 °C the 2 that didn't grow below that, and the 7 that didn't decompose (1 with graphite)."], "members": [{"member": "Rh(100)", "note": "The precursor's carbon has no sink in the model's main runs, so any that stays shuts the face, and limits the growth by assumption. A lack of deposition by the precursor alone, or a window's upper end, is therefore no sign that it's stable. Only bare C atoms and chains become graphite, so any other fragments can jam the face, and delay that by over 100 K. RhCl3 (which is assumed to be as volatile as RhI3) leaves as fast as its vapour pressure in the model allows at 475 to 575 °C in rev-vdW-DF2; 550 to 650 °C in r²SCAN+rVV10; 525 to 650 °C in optB88-vdW. That rate is an upper bound, and the pressure can be several powers of ten off, so any etching, onset or end of growth there is unsure.", "rev-vdW-DF2": 473.0, "r²SCAN+rVV10": 548.0, "optB88-vdW": 473.0, "RPBE": 448.0}, {"member": "Rh(111)", "note": "The precursor's carbon has no sink in the model's main runs, so any that stays shuts the face, and limits the growth by assumption. A lack of deposition by the precursor alone, or a window's upper end, is therefore no sign that it's stable. Only bare C atoms and chains become graphite, so any other fragments can jam the face, and delay that by over 100 K. RhCl3 (which is assumed to be as volatile as RhI3) leaves as fast as its vapour pressure in the model allows at 475 to 650 °C in rev-vdW-DF2; 550 to 650 °C in r²SCAN+rVV10; 525 to 650 °C in optB88-vdW. That rate is an upper bound, and the pressure can be several powers of ten off, so any etching, onset or end of growth there is unsure.", "rev-vdW-DF2": 523.0, "r²SCAN+rVV10": 573.0, "optB88-vdW": 523.0, "RPBE": 423.0}, {"member": "Rh(211)", "note": "In the model all sites are alike, and each fragment and top has the best place that was found, so on this face every site can act as the step's edge, and the terraces have no paths of their own. The precursor's carbon has no sink in the model's main runs, so any that stays shuts the face, and limits the growth by assumption. A lack of deposition by the precursor alone, or a window's upper end, is therefore no sign that it's stable. In the other limit, if its carbon can also become graphite with no barrier, which may be too easy, the precursor alone first goes on depositing at 175 °C in rev-vdW-DF2. Only bare C atoms and chains become graphite, so any other fragments can jam the face, and delay that by over 100 K. RhCl3 (which is assumed to be as volatile as RhI3) leaves as fast as its vapour pressure in the model allows at 475 to 575 °C in rev-vdW-DF2; 550 to 650 °C in r²SCAN+rVV10; 525 to 650 °C in optB88-vdW. That rate is an upper bound, and the pressure can be several powers of ten off, so any etching, onset or end of growth there is unsure.", "rev-vdW-DF2": 448.0, "r²SCAN+rVV10": 498.0, "optB88-vdW": 473.0, "RPBE": 423.0}], "agreement": {"all methods but RPBE": {"on_each_member's_sign": {"agree": 3, "disagree": 0}, "on_each_pair's_order": {"agree": 1, "disagree": 0, "too_close_to_tell": 2}}, "all methods": {"on_each_member's_sign": {"agree": 3, "disagree": 0}, "on_each_pair's_order": {"agree": 0, "disagree": 0, "too_close_to_tell": 3}}, "r²SCAN+rVV10 against rev-vdW-DF2": {"on_each_member's_sign": {"agree": 3, "disagree": 0}, "on_each_pair's_order": {"agree": 1, "disagree": 0, "too_close_to_tell": 2}, "mean_difference": 58.3, "mean_absolute_difference_as_percent_of_the_mean_size": 12.1, "mean_absolute_difference_in_changes_between_members_as_percent_of_their_mean_size": 33.3}, "optB88-vdW against rev-vdW-DF2": {"on_each_member's_sign": {"agree": 3, "disagree": 0}, "on_each_pair's_order": {"agree": 2, "disagree": 0, "too_close_to_tell": 1}, "mean_difference": 8.33, "mean_absolute_difference_as_percent_of_the_mean_size": 1.7, "mean_absolute_difference_in_changes_between_members_as_percent_of_their_mean_size": 33.3}, "RPBE against rev-vdW-DF2": {"on_each_member's_sign": {"agree": 3, "disagree": 0}, "on_each_pair's_order": {"agree": 0, "disagree": 0, "too_close_to_tell": 3}, "mean_difference": -50.0, "mean_absolute_difference_as_percent_of_the_mean_size": 10.4, "mean_absolute_difference_in_changes_between_members_as_percent_of_their_mean_size": 100.0}}}, {"quantity": "the lowest temperature at which the precursor by itself goes on depositing if its carbon can also become graphite with no barrier, in K", "methods_and_checks": ["Our own mean-field simulations of thermal ALD on one face of the film, every 25 °C from 50 to 650 °C, with rate constants from plane-wave DFT: rev-vdW-DF2's structures and vibrations, and each functional's single points. Doses are 10 Pa of the precursor for 2 s and 100 Pa of each co-reactant for 10 s. optB88-vdW is close kin to rev-vdW-DF2, and RPBE has no dispersion, which can give a molecule a false barrier to landing. The model has only the film's own surface and buries free carbon only where a quantity says so, so it can miss the decomposition that ends a real window. It assumes that by-products never return, so that an uphill cycle can run, that a dose of Si or B limits itself, and that just one layer of a compound film can react in a cycle, and mixes freely. It also assumes that H and a co-reactant's own species don't crowd the precursor's, though in DFT's layers they do. Many windows rest on that, so a note gives rev-vdW-DF2's value with shared crowding where it differs. Each cycle has its own list of steps, whose choice can change a carbon-bearing precursor's growth hundreds of times, and decide whether there is any. A full layer can jam, since a step's products need their whole size in it, which can give a false lack of growth. Growth counts as the film's where it's near its composition, the precursor doesn't go on depositing with its residues, and no one foreign solid stays favoured, with over one atom a nm² of its foreign elements on the face, through all the doses (in unlimited growth, the precursor's) of the last cycle, or of most of the last ones where they swing. One usually is after some dose, so a real film may be impure. Growth doesn't count as self-limited where a longer dose of the precursor, or of a co-reactant with Al or Zn, was found to raise the deposit steeply, to several layers. All four functionals put every checked deposition from a halide, a carbonyl or RuO4 too far uphill, by about half of its enthalpy's mean size, so a lack of growth, or etching, may be false even where they agree. This model missed our pass mark against published processes (70% of each outcome right, and temperatures within 50 K, better than guessing their median and 75% in order). So did an earlier version, whose cases guided its changes. It ran at its own doses, on flat faces, and is fitted to no case, but wasn't built blind to any. Growth counted, self-limited or not, at any temperature that the paper tried, unless one foreign solid stayed favoured. The figures are rev-vdW-DF2's. Its new cases are too few for a pass. Of 6 processes that grew the metal, it grew it in 3, but all of those are just old cases with one more dose. In 6 that grew an oxide or a nitride, it grew no metal, but nothing else either. For 7 precursors, its temperatures of decomposition were a mean 219 K from the published ones (42% of the absolute temperature; +162 K with its sign), or 120 K (23%; +40 K) if their carbon can become graphite, against 85 K for guessing their median. Many of the published ones are only upper bounds, and one is disputed. On the old cases, which are no test of the changes, it grew the metal in 19 of the 24 that did (RPBE in 4, and rev-vdW-DF2 in 2 if every adsorbate crowds every other), and wrongly in 3 of the 11 that didn't. It was off by 78 K (16%; +58 K) in 18 lowest reported temperatures of growth, against 47 K for guessing, and by 267 K (50%; +255 K) in 8 of decomposition, or 126 K (24%; +37 K) with graphite, against 86 K. Temperatures outside 50 to 650 °C count as those ends, and without graphite 9 of the 15 precursors didn't decompose below 650 °C. Most of the processes that grew the metal burn the ligands of Ru, Rh or Ir, and none confirms the model's growth from a chloride, or of a silicide or an aluminide. The model also missed our pass mark on published processes for Co, Cu, Ni, Pt, W and four nitrides, with no silicide or aluminide among them. They were listed beforehand, but the model was then changed after runs on closely related cycles, and a few weren't calculated. In rev-vdW-DF2 it grew the metal in 13 of 15 that did (7 if every adsorbate crowds every other, and 4 in RPBE), though two of those were only a Cu precursor's own decomposition. The count stayed at 13 until more of nitrogen's steps were added, which made it 14, but that came after these results had been seen, so the gain is no test. It grew the metal in just 2 of 12 more that had been set aside as poorer tests. It grew a conducting nitride in 2 of 10 that did, and only from 450 °C. Of 28 that gave an oxide, another nitride or nothing, it wrongly grew the conductor in 11 (4 with that crowding), and nothing in 14. With O₂ or O₃ as the only co-reactant, all 12 processes of Co, Cu, Ni and W really gave oxides, but it gave the metal in 7. It was off by a mean 122 K (23% of the absolute temperature; +89 K with its sign) in 11 lowest reported temperatures of growth, most of all on the nitrides, against 79 K for guessing their median. In 11 temperatures of decomposition, many only bounds and none on Cu or Ni, it was off by 264 K (51%; +264 K), or 135 K (26%; +84 K) with graphite, against 66 K. Those figures count as 650 °C the 2 that didn't grow below that, and the 7 that didn't decompose (1 with graphite)."], "members": [{"member": "Rh(100)", "note": "The precursor's carbon has no sink in the model's main runs, so any that stays shuts the face, and limits the growth by assumption. A lack of deposition by the precursor alone, or a window's upper end, is therefore no sign that it's stable. Only bare C atoms and chains become graphite, so any other fragments can jam the face, and delay that by over 100 K. RhCl3 (which is assumed to be as volatile as RhI3) leaves as fast as its vapour pressure in the model allows at 475 to 575 °C in rev-vdW-DF2; 550 to 650 °C in r²SCAN+rVV10; 525 to 650 °C in optB88-vdW. That rate is an upper bound, and the pressure can be several powers of ten off, so any etching, onset or end of growth there is unsure.", "rev-vdW-DF2": 473.0, "r²SCAN+rVV10": 548.0, "optB88-vdW": 473.0, "RPBE": 448.0}, {"member": "Rh(111)", "note": "The precursor's carbon has no sink in the model's main runs, so any that stays shuts the face, and limits the growth by assumption. A lack of deposition by the precursor alone, or a window's upper end, is therefore no sign that it's stable. Only bare C atoms and chains become graphite, so any other fragments can jam the face, and delay that by over 100 K. RhCl3 (which is assumed to be as volatile as RhI3) leaves as fast as its vapour pressure in the model allows at 475 to 650 °C in rev-vdW-DF2; 550 to 650 °C in r²SCAN+rVV10; 525 to 650 °C in optB88-vdW. That rate is an upper bound, and the pressure can be several powers of ten off, so any etching, onset or end of growth there is unsure.", "rev-vdW-DF2": 523.0, "r²SCAN+rVV10": 573.0, "optB88-vdW": 523.0, "RPBE": 423.0}, {"member": "Rh(211)", "note": "In the model all sites are alike, and each fragment and top has the best place that was found, so on this face every site can act as the step's edge, and the terraces have no paths of their own. The precursor's carbon has no sink in the model's main runs, so any that stays shuts the face, and limits the growth by assumption. A lack of deposition by the precursor alone, or a window's upper end, is therefore no sign that it's stable. In the other limit, if its carbon can also become graphite with no barrier, which may be too easy, the precursor alone first goes on depositing at 175 °C in rev-vdW-DF2. Only bare C atoms and chains become graphite, so any other fragments can jam the face, and delay that by over 100 K. RhCl3 (which is assumed to be as volatile as RhI3) leaves as fast as its vapour pressure in the model allows at 475 to 575 °C in rev-vdW-DF2; 550 to 650 °C in r²SCAN+rVV10; 525 to 650 °C in optB88-vdW. That rate is an upper bound, and the pressure can be several powers of ten off, so any etching, onset or end of growth there is unsure.", "rev-vdW-DF2": 448.0, "r²SCAN+rVV10": 498.0, "optB88-vdW": 473.0, "RPBE": 423.0}], "agreement": {"all methods but RPBE": {"on_each_member's_sign": {"agree": 3, "disagree": 0}, "on_each_pair's_order": {"agree": 1, "disagree": 0, "too_close_to_tell": 2}}, "all methods": {"on_each_member's_sign": {"agree": 3, "disagree": 0}, "on_each_pair's_order": {"agree": 0, "disagree": 0, "too_close_to_tell": 3}}, "r²SCAN+rVV10 against rev-vdW-DF2": {"on_each_member's_sign": {"agree": 3, "disagree": 0}, "on_each_pair's_order": {"agree": 1, "disagree": 0, "too_close_to_tell": 2}, "mean_difference": 58.3, "mean_absolute_difference_as_percent_of_the_mean_size": 12.1, "mean_absolute_difference_in_changes_between_members_as_percent_of_their_mean_size": 33.3}, "optB88-vdW against rev-vdW-DF2": {"on_each_member's_sign": {"agree": 3, "disagree": 0}, "on_each_pair's_order": {"agree": 2, "disagree": 0, "too_close_to_tell": 1}, "mean_difference": 8.33, "mean_absolute_difference_as_percent_of_the_mean_size": 1.7, "mean_absolute_difference_in_changes_between_members_as_percent_of_their_mean_size": 33.3}, "RPBE against rev-vdW-DF2": {"on_each_member's_sign": {"agree": 3, "disagree": 0}, "on_each_pair's_order": {"agree": 0, "disagree": 0, "too_close_to_tell": 3}, "mean_difference": -50.0, "mean_absolute_difference_as_percent_of_the_mean_size": 10.4, "mean_absolute_difference_in_changes_between_members_as_percent_of_their_mean_size": 100.0}}}, {"quantity": "the width of the film's window of self-limited growth up to 400 °C, in K (25 for each temperature in it)", "methods_and_checks": ["Our own mean-field simulations of thermal ALD on one face of the film, every 25 °C from 50 to 650 °C, with rate constants from plane-wave DFT: rev-vdW-DF2's structures and vibrations, and each functional's single points. Doses are 10 Pa of the precursor for 2 s and 100 Pa of each co-reactant for 10 s. optB88-vdW is close kin to rev-vdW-DF2, and RPBE has no dispersion, which can give a molecule a false barrier to landing. The model has only the film's own surface and buries free carbon only where a quantity says so, so it can miss the decomposition that ends a real window. It assumes that by-products never return, so that an uphill cycle can run, that a dose of Si or B limits itself, and that just one layer of a compound film can react in a cycle, and mixes freely. It also assumes that H and a co-reactant's own species don't crowd the precursor's, though in DFT's layers they do. Many windows rest on that, so a note gives rev-vdW-DF2's value with shared crowding where it differs. Each cycle has its own list of steps, whose choice can change a carbon-bearing precursor's growth hundreds of times, and decide whether there is any. A full layer can jam, since a step's products need their whole size in it, which can give a false lack of growth. Growth counts as the film's where it's near its composition, the precursor doesn't go on depositing with its residues, and no one foreign solid stays favoured, with over one atom a nm² of its foreign elements on the face, through all the doses (in unlimited growth, the precursor's) of the last cycle, or of most of the last ones where they swing. One usually is after some dose, so a real film may be impure. Growth doesn't count as self-limited where a longer dose of the precursor, or of a co-reactant with Al or Zn, was found to raise the deposit steeply, to several layers. All four functionals put every checked deposition from a halide, a carbonyl or RuO4 too far uphill, by about half of its enthalpy's mean size, so a lack of growth, or etching, may be false even where they agree. This model missed our pass mark against published processes (70% of each outcome right, and temperatures within 50 K, better than guessing their median and 75% in order). So did an earlier version, whose cases guided its changes. It ran at its own doses, on flat faces, and is fitted to no case, but wasn't built blind to any. Growth counted, self-limited or not, at any temperature that the paper tried, unless one foreign solid stayed favoured. The figures are rev-vdW-DF2's. Its new cases are too few for a pass. Of 6 processes that grew the metal, it grew it in 3, but all of those are just old cases with one more dose. In 6 that grew an oxide or a nitride, it grew no metal, but nothing else either. For 7 precursors, its temperatures of decomposition were a mean 219 K from the published ones (42% of the absolute temperature; +162 K with its sign), or 120 K (23%; +40 K) if their carbon can become graphite, against 85 K for guessing their median. Many of the published ones are only upper bounds, and one is disputed. On the old cases, which are no test of the changes, it grew the metal in 19 of the 24 that did (RPBE in 4, and rev-vdW-DF2 in 2 if every adsorbate crowds every other), and wrongly in 3 of the 11 that didn't. It was off by 78 K (16%; +58 K) in 18 lowest reported temperatures of growth, against 47 K for guessing, and by 267 K (50%; +255 K) in 8 of decomposition, or 126 K (24%; +37 K) with graphite, against 86 K. Temperatures outside 50 to 650 °C count as those ends, and without graphite 9 of the 15 precursors didn't decompose below 650 °C. Most of the processes that grew the metal burn the ligands of Ru, Rh or Ir, and none confirms the model's growth from a chloride, or of a silicide or an aluminide. The model also missed our pass mark on published processes for Co, Cu, Ni, Pt, W and four nitrides, with no silicide or aluminide among them. They were listed beforehand, but the model was then changed after runs on closely related cycles, and a few weren't calculated. In rev-vdW-DF2 it grew the metal in 13 of 15 that did (7 if every adsorbate crowds every other, and 4 in RPBE), though two of those were only a Cu precursor's own decomposition. The count stayed at 13 until more of nitrogen's steps were added, which made it 14, but that came after these results had been seen, so the gain is no test. It grew the metal in just 2 of 12 more that had been set aside as poorer tests. It grew a conducting nitride in 2 of 10 that did, and only from 450 °C. Of 28 that gave an oxide, another nitride or nothing, it wrongly grew the conductor in 11 (4 with that crowding), and nothing in 14. With O₂ or O₃ as the only co-reactant, all 12 processes of Co, Cu, Ni and W really gave oxides, but it gave the metal in 7. It was off by a mean 122 K (23% of the absolute temperature; +89 K with its sign) in 11 lowest reported temperatures of growth, most of all on the nitrides, against 79 K for guessing their median. In 11 temperatures of decomposition, many only bounds and none on Cu or Ni, it was off by 264 K (51%; +264 K), or 135 K (26%; +84 K) with graphite, against 66 K. Those figures count as 650 °C the 2 that didn't grow below that, and the 7 that didn't decompose (1 with graphite)."], "members": [{"member": "Rh(100)", "note": "With shared crowding, 0 K. The precursor's carbon has no sink in the model's main runs, so any that stays shuts the face, and limits the growth by assumption. A lack of deposition by the precursor alone, or a window's upper end, is therefore no sign that it's stable. Only bare C atoms and chains become graphite, so any other fragments can jam the face, and delay that by over 100 K. RhCl3 (which is assumed to be as volatile as RhI3) leaves as fast as its vapour pressure in the model allows at 475 to 575 °C in rev-vdW-DF2; 550 to 650 °C in r²SCAN+rVV10; 525 to 650 °C in optB88-vdW. That rate is an upper bound, and the pressure can be several powers of ten off, so any etching, onset or end of growth there is unsure. ", "RPBE": 0.0}, {"member": "Rh(111)", "note": "With shared crowding, 0 K. The precursor's carbon has no sink in the model's main runs, so any that stays shuts the face, and limits the growth by assumption. A lack of deposition by the precursor alone, or a window's upper end, is therefore no sign that it's stable. Only bare C atoms and chains become graphite, so any other fragments can jam the face, and delay that by over 100 K. RhCl3 (which is assumed to be as volatile as RhI3) leaves as fast as its vapour pressure in the model allows at 475 to 650 °C in rev-vdW-DF2; 550 to 650 °C in r²SCAN+rVV10; 525 to 650 °C in optB88-vdW. That rate is an upper bound, and the pressure can be several powers of ten off, so any etching, onset or end of growth there is unsure. At 150 °C in optB88-vdW the cycles don't settle, but swing, and their mean is given. Such swings need the model's uniform layer, and may not be real. At 125 °C in rev-vdW-DF2 the face grows under a layer of RhCl3*, whose volatility is assumed and whose size is rough, so that growth may be false.", "rev-vdW-DF2": 175.0, "optB88-vdW": 150.0, "RPBE": 0.0}, {"member": "Rh(211)", "note": "With shared crowding, 0 K. In the model all sites are alike, and each fragment and top has the best place that was found, so on this face every site can act as the step's edge, and the terraces have no paths of their own. The precursor's carbon has no sink in the model's main runs, so any that stays shuts the face, and limits the growth by assumption. A lack of deposition by the precursor alone, or a window's upper end, is therefore no sign that it's stable. In the other limit, if its carbon can also become graphite with no barrier, which may be too easy, the precursor alone first goes on depositing at 175 °C in rev-vdW-DF2. Only bare C atoms and chains become graphite, so any other fragments can jam the face, and delay that by over 100 K. RhCl3 (which is assumed to be as volatile as RhI3) leaves as fast as its vapour pressure in the model allows at 475 to 575 °C in rev-vdW-DF2; 550 to 650 °C in r²SCAN+rVV10; 525 to 650 °C in optB88-vdW. That rate is an upper bound, and the pressure can be several powers of ten off, so any etching, onset or end of growth there is unsure. Only thresholds tell the two apart, so it may still rise in step with the dose.", "rev-vdW-DF2": 75.0, "RPBE": 0.0}]}]}